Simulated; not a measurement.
{"material": "I-4 Ni₃P(110) on P4₂/mnm ZnF₂(110)", "family": "metals on semiconductors and insulators", "design": {"substrate": "ZnF2", "film": "Ni3P", "fit": 1}, "method": "One abrupt interface between two stoichiometric slabs in vacuum, at 0 K, with the film strained to the substrate. Indices are on the axes of each space group's standard setting. Each crystal was relaxed beforehand in r²SCAN+rVV10 in VASP. The learned potential PET-MAD ranked its faces and endings, and with D3 chose the arrangement, and but for magnetic metals and some other magnets set the film's thinning and inner displacements and each slab's far face, which DFT holds as they are. r²SCAN+rVV10 in our DFT code (PAW, 480 eV, dipole correction) relaxed up to 6 Å on each side of the interface, and the same atoms of each slab alone, for up to three pairs of endings. The values are those of the pair with the highest work of separation less the cost of its two cuts, which is the potential's less what the bare slabs gain in DFT. Band edges are those of the unstrained bulk crystals in HSE06, plus any spin–orbit shift from r²SCAN in VASP, lined up by the atoms' potentials in each slab's middle, and followed to the interface along any field there.", "check_against_measurements": {"summary": "The barriers were compared with published measurements on 249 pairs, whatever face was measured and with a pair's two barriers related by its measured gap, and were 0.45 eV off for electrons and 0.53 for holes (root mean square), with the largest misses on wide gaps. Their differences between two substrates under one metal beat predicting none, though for electrons only narrowly without the gaps of over 5 eV, but those between two metals on one substrate didn't: they were 0.44 eV off against 0.38, though 70% of those measured at 0.2 eV or more had the right sign. The works were compared with those of 62 pairs, mostly from liquid drops on ceramics or glass and then raised by 28% (the median by which the solid metals' calculated surface energies exceed their liquids' measured surface tensions), and were 0.76 J/m² too high on average, most of all on nitrides, SiC and diamond, and their differences were worse than predicting none (1.04 against 0.54 J/m²). The dipole is unchecked. Where two metals' barriers were calculated to differ by 0.65 eV or more, the measured difference was typically a third of that, so a ranking of metals is the calculation's, and may not hold in real contacts. The 25 electron barriers that were calculated at 0.6 eV or less, with 1.5 eV or more for holes, were 0.5 eV too low on average. About a fifth of the library was added after this comparison: most of its magnets, ordered alloys and semimetals, every crystal of over 24 atoms, and those with Pr, Nd or a noble gas. Eleven electron barriers with those metals, seven of them Cr's, were then 0.77 eV off, or 0.43 without Cr on BN, which was 2.2 eV too low. Three more were stopped unfinished.", "properties": {"electron barrier": {"bar": "missed, with an error in a change of substrate of 0.63 eV, against a bar of 0.40 and 1.31 for predicting no change", "least_change_taken_as_resolved": "0.65 eV"}, "hole barrier": {"bar": "missed, with an error in a change of substrate of 0.80 eV, against a bar of 0.40 and 1.71 for predicting no change", "least_change_taken_as_resolved": "0.8 eV"}}, "failed": {"a barrier's change between two metals on one substrate": "an error of 0.44 eV, against a bar of 0.40 and 0.38 for predicting no change", "work of separation": "an error in a change of 1.04 J/m², against a bar of 0.45 and 0.54 for predicting no change"}}, "known_limit": "Against measurements of liquid metals on crystals with a gap, this method's works of separation did worse than predicting no change. They are those of ideal, clean faces, and can be many times the measured ones, above all on diamond, SiC and nitrides.", "warnings": ["Nothing tests how far the two crystals would react in time, or whether this interface could be grown. Other faces, endings or oxygen contents can give very different values."], "substrate": {"formula": "ZnF2", "space_group": "P4_2/mnm", "lattice_lengths_A": [4.683, 4.683, 3.132], "face": "(110)", "cells_in_the_ending": 1, "outer_planes_before_relaxing": "F, Zn₂F₂ at 1.3 Å, F at 2.6 Å", "on_the_relaxed_bare_face": "each element's outermost atom lies at a depth of 0.0 Å for F and 1.1 Å for Zn", "hse06_gap_eV": 6.15, "r2scan_rvv10_gap_without_spin_orbit_coupling_eV": 4.2, "spin_orbit_coupling_included": true, "bare_ionisation_energy_eV": 10.36, "bare_electron_affinity_eV": 4.2}, "film": {"formula": "Ni3P", "space_group": "I-4", "lattice_lengths_A": [8.844, 8.844, 4.317], "face": "(110)", "cells_in_the_ending": 1, "outer_planes_before_relaxing": "Ni₂, NiP at 0.4 Å, P at 1.0 Å, Ni at 1.3 Å", "on_the_relaxed_bare_face": "each element's outermost atom lies at a depth of 0.0 Å for Ni and 0.1 Å for P", "note": "The lattice lengths are the unstrained crystal's, and the bare levels the strained film's.", "bare_work_function_eV": 4.89}, "fit": "3 cells of Ni₃P(110) on 4 of ZnF₂(110), with [1-1-3] along [1-12], in 83.0 Å² and 240 atoms; the film is strained by +2.3% and +0.2% in the plane and −1.0% along its normal", "values": {"electron_barrier_eV": 1.48, "hole_barrier_eV": 4.68, "work_of_separation_J_per_m2": 0.62, "shortest_distance_across_A": 2.05, "interface_dipole_eV": -0.79}, "standard_errors": {}, "definitions": {"electron_barrier_eV": "The substrate's conduction edge less the Fermi level.", "hole_barrier_eV": "The Fermi level less the substrate's valence edge.", "work_of_separation_J_per_m2": "The energy to part the interface into two relaxed slabs, with the film still strained.", "shortest_distance_across_A": "The shortest distance between an atom of the substrate and one of the film.", "interface_dipole_eV": "How far joining raises the film's levels against the substrate's, from where a common vacuum level puts them."}, "search": ["the learned potential PET-MAD, with D3's dispersion, relaxed 32 placings, and has a work of separation of 0.78 J/m² for this one", "ZnF₂ ends, before relaxing and in one cell of its face, in F, Zn₂F₂ at 1.3 Å, F at 2.6 Å", "Ni₃P ends, before relaxing and in one cell of its face, in Ni₂, NiP at 0.4 Å, P at 1.0 Å, Ni at 1.3 Å"], "other_endings": [], "bonding": "shortest distance across 2.05 Å (Ni–F, the film's atom first); contacts within 1.17 times their covalent radii and 0.7 Å of both atoms' shortest: Ni–F 3.6 per nm² at 2.05–2.09 Å, Ni–Zn 1.2 per nm² at 2.41 Å", "structure": {"cell_A": [[6.264, 6.623, 0.0], [-6.264, 6.623, 0.0], [0.0, 0.0, 44.8]], "symbols": "F Zn Zn F F F F Zn Zn F F F F Zn Zn F F F F Zn Zn F F F F Zn Zn F F F F Zn Zn F F F F Zn Zn F F F F Zn Zn F F F F Zn Zn F F F F Zn Zn F F F F Zn Zn F F F F Zn Zn F F F F Zn Zn F F F F Zn Zn F F F F Zn Zn F F F F Zn Zn F F F F Zn Zn F F F F Zn Zn F F F F Zn Zn F F F F Zn Zn F F F F Zn Zn F F F F Zn Zn F F F F Zn Zn F F F F Zn Zn F F F Ni Ni P Ni P Ni Ni Ni Ni Ni Ni P Ni P Ni Ni Ni Ni P Ni P Ni Ni Ni Ni Ni Ni P Ni P Ni Ni Ni Ni P Ni P Ni Ni Ni Ni Ni Ni P Ni P Ni Ni Ni Ni P Ni P Ni Ni Ni Ni Ni Ni P Ni P Ni Ni Ni Ni P Ni P Ni Ni Ni Ni Ni Ni P Ni P Ni Ni Ni Ni P Ni P Ni Ni Ni Ni Ni Ni P Ni P Ni Ni", "substrate_atoms": 144, "positions_from_the_learned_potential_A": [[-3.13, 6.62, 6.57], [-3.13, 9.94, 7.94], [-1.56, 6.63, 7.71], [-1.56, 8.71, 7.73], [-1.56, 11.16, 7.74], [-3.13, 6.63, 9.14], [-3.13, 9.93, 9.9], [-3.13, 6.62, 11.14], [-1.56, 9.93, 11.22], [4.7, 5.31, 11.18], [-1.56, 7.93, 11.19], [3.13, 3.31, 12.48], [-3.13, 6.62, 13.18], [3.13, 3.31, 14.49], [-1.57, 6.62, 14.49], [-1.57, 8.63, 14.49], [-1.57, 11.24, 14.49], [-3.13, 6.62, 15.8], [3.13, 3.31, 16.5], [-3.13, 6.62, 17.8], [-1.57, 9.93, 17.8], [4.7, 5.32, 17.8], [-1.57, 7.93, 17.8], [3.13, 3.31, 19.11], [-3.13, 6.62, 19.81], [3.13, 3.31, 21.07], [-1.57, 6.62, 21.06], [-1.56, 8.62, 21.19], [-1.56, 11.24, 21.17], [-3.14, 6.62, 22.44], [3.11, 3.32, 23.1], [-3.15, 6.64, 24.4], [-1.53, 9.92, 24.33], [4.71, 5.35, 24.53], [-1.55, 7.87, 24.46], [-3.04, 9.88, 25.59], [-6.26, 6.62, 6.57], [0.0, 3.31, 7.94], [-4.7, 6.63, 7.71], [1.57, 2.09, 7.73], [1.57, 4.54, 7.74], [-0.0, 0.01, 9.14], [0.0, 3.31, 9.9], [-6.26, 6.62, 11.14], [1.57, 3.31, 11.22], [1.57, 5.31, 11.18], [-4.7, 7.93, 11.19], [0.0, 3.31, 12.48], [0.0, 0.0, 13.18], [0.0, 3.31, 14.49], [-4.7, 6.62, 14.49], [1.57, 2.01, 14.49], [1.57, 4.62, 14.49], [0.0, 0.0, 15.8], [0.0, 3.31, 16.5], [0.0, 0.0, 17.8], [1.57, 3.31, 17.8], [1.57, 5.32, 17.8], [-4.7, 7.93, 17.8], [0.0, 3.31, 19.11], [0.0, 0.0, 19.81], [-0.0, 3.31, 21.09], [-4.7, 6.62, 21.08], [1.56, 2.0, 21.16], [1.56, 4.62, 21.16], [0.0, 0.03, 22.48], [-0.02, 3.3, 23.14], [0.0, 0.01, 24.46], [1.58, 3.33, 24.4], [1.61, 5.38, 24.64], [-4.7, 7.9, 24.66], [0.03, 3.53, 25.65], [0.0, 6.62, 6.57], [0.0, 9.94, 7.94], [1.57, 6.63, 7.71], [1.57, 8.71, 7.73], [1.57, 11.16, 7.74], [-0.0, 6.63, 9.14], [0.0, 9.93, 9.9], [0.0, 6.62, 11.14], [1.57, 9.93, 11.22], [-4.7, 5.31, 11.18], [1.57, 7.93, 11.19], [0.0, 9.93, 12.48], [0.0, 6.62, 13.18], [0.0, 9.93, 14.49], [1.57, 6.62, 14.49], [1.57, 8.63, 14.49], [1.57, 11.24, 14.49], [0.0, 6.62, 15.8], [0.0, 9.93, 16.5], [0.0, 6.62, 17.8], [1.57, 9.93, 17.8], [-4.7, 5.32, 17.8], [1.57, 7.93, 17.8], [0.0, 9.93, 19.11], [0.0, 6.62, 19.81], [0.0, 9.94, 21.06], [1.57, 6.62, 21.07], [1.56, 8.62, 21.18], [1.56, 11.24, 21.16], [0.0, 6.58, 22.43], [0.02, 9.97, 23.1], [0.01, 6.6, 24.39], [1.55, 9.93, 24.36], [-4.71, 5.37, 24.58], [1.56, 7.86, 24.52], [-0.0, 9.74, 25.68], [3.13, 6.62, 6.57], [-3.13, 3.31, 7.94], [4.7, 6.63, 7.71], [-1.56, 2.09, 7.73], [-1.56, 4.54, 7.74], [3.13, 6.63, 9.14], [3.13, 9.93, 9.9], [3.13, 6.62, 11.14], [-1.56, 3.31, 11.22], [-1.56, 5.31, 11.18], [4.7, 7.93, 11.19], [-3.13, 3.31, 12.48], [3.13, 6.62, 13.18], [-3.13, 3.31, 14.49], [4.7, 6.62, 14.49], [-1.57, 2.01, 14.49], [-1.57, 4.62, 14.49], [3.13, 6.62, 15.8], [-3.13, 3.31, 16.5], [3.13, 6.62, 17.8], [-1.57, 3.31, 17.8], [-1.57, 5.32, 17.8], [4.7, 7.93, 17.8], [-3.13, 3.31, 19.11], [3.13, 6.62, 19.81], [-3.13, 3.31, 21.07], [4.71, 6.62, 21.08], [-1.56, 2.0, 21.16], [-1.57, 4.62, 21.16], [3.14, 6.63, 22.44], [-3.1, 3.32, 23.1], [3.15, 6.63, 24.4], [-1.58, 3.33, 24.44], [-1.59, 5.39, 24.66], [4.7, 7.9, 24.68], [3.03, 9.95, 25.62], [2.0, 7.53, 38.23], [-0.4, 6.51, 38.18], [1.39, 5.34, 38.07], [-2.69, 7.63, 37.97], [-2.16, 9.82, 37.68], [-0.33, 8.65, 37.22], [2.22, 8.77, 36.2], [0.97, 6.59, 36.13], [-1.45, 6.57, 35.85], [-2.65, 8.78, 35.72], [-0.03, 8.71, 34.81], [1.86, 5.54, 34.49], [2.25, 7.74, 33.94], [-1.73, 9.78, 33.96], [0.08, 6.56, 33.62], [-2.32, 7.54, 33.56], [1.86, 5.34, 32.25], [-0.53, 8.76, 32.24], [1.28, 7.58, 31.84], [-2.69, 9.95, 31.9], [-2.3, 7.76, 31.34], [-0.42, 6.52, 31.01], [2.22, 6.59, 30.1], [0.97, 8.77, 29.93], [-1.43, 8.81, 29.64], [-2.66, 6.57, 29.63], [-0.07, 6.47, 28.58], [1.75, 7.66, 28.14], [2.28, 5.5, 27.84], [-1.79, 7.56, 27.79], [-0.01, 8.76, 27.46], [-2.47, 9.78, 27.52], [2.0, 3.11, 38.23], [-0.4, 2.1, 38.18], [-4.88, 7.55, 38.07], [-2.69, 3.22, 37.97], [-2.16, 5.4, 37.68], [-0.33, 4.23, 37.22], [2.22, 4.35, 36.2], [0.97, 2.18, 36.13], [-1.45, 2.15, 35.85], [-2.65, 4.37, 35.72], [-0.03, 4.3, 34.81], [-4.4, 7.74, 34.49], [2.25, 3.32, 33.94], [-1.73, 5.36, 33.96], [0.08, 2.14, 33.62], [-2.32, 3.12, 33.56], [-4.41, 7.52, 32.26], [-0.53, 4.36, 32.26], [1.28, 3.16, 31.88], [-2.69, 5.53, 31.9], [-2.3, 3.33, 31.37], [-0.44, 2.09, 31.06], [-4.05, 8.77, 30.15], [0.99, 4.39, 30.0], [-1.4, 4.41, 29.74], [3.55, 8.76, 29.67], [-0.03, 1.99, 28.68], [1.77, 3.24, 28.29], [-3.99, 7.64, 27.85], [-1.75, 3.14, 27.98], [0.02, 4.27, 27.58], [-2.39, 5.37, 27.58], [-4.26, 5.32, 38.23], [-0.4, 10.93, 38.18], [1.39, 9.76, 38.07], [3.57, 5.42, 37.97], [4.1, 7.61, 37.68], [5.94, 6.44, 37.22], [-4.05, 6.56, 36.2], [0.97, 11.01, 36.13], [-1.45, 10.98, 35.85], [3.61, 6.58, 35.72], [-0.03, 13.13, 34.81], [1.86, 9.95, 34.49], [-4.02, 5.53, 33.94], [4.53, 7.57, 33.96], [0.08, 10.98, 33.62], [3.95, 5.33, 33.56], [1.85, 9.74, 32.23], [5.74, 6.54, 32.25], [-4.98, 5.35, 31.85], [3.57, 7.72, 31.91], [3.95, 5.53, 31.34], [-0.43, 10.91, 31.02], [-4.05, 4.35, 30.08], [-5.26, 6.56, 29.98], [4.86, 6.6, 29.72], [3.59, 4.34, 29.6], [-0.08, 10.87, 28.64], [-4.51, 5.43, 28.16], [2.34, 9.87, 27.78], [4.47, 5.39, 27.82], [-0.0, 13.15, 27.6], [3.87, 7.56, 27.6]], "relaxed_positions_A": [[-3.13, 6.62, 6.57], [-3.13, 9.94, 7.94], [-1.56, 6.63, 7.71], [-1.56, 8.71, 7.73], [-1.56, 11.16, 7.74], [-3.13, 6.63, 9.14], [-3.13, 9.93, 9.9], [-3.13, 6.62, 11.14], [-1.56, 9.93, 11.22], [4.7, 5.31, 11.18], [-1.56, 7.93, 11.19], [3.13, 3.31, 12.48], [-3.13, 6.62, 13.18], [3.13, 3.31, 14.49], [-1.57, 6.62, 14.49], [-1.57, 8.63, 14.49], [-1.57, 11.24, 14.49], [-3.13, 6.62, 15.8], [3.13, 3.31, 16.5], [-3.13, 6.62, 17.8], [-1.57, 9.93, 17.8], [4.7, 5.32, 17.8], [-1.57, 7.93, 17.8], [3.13, 3.31, 19.11], [-3.13, 6.62, 19.81], [3.13, 3.32, 21.09], [-1.58, 6.62, 21.08], [-1.56, 8.63, 21.13], [-1.57, 11.24, 21.11], [-3.12, 6.62, 22.43], [3.12, 3.35, 23.09], [-3.18, 6.66, 24.4], [-1.53, 9.97, 24.35], [4.73, 5.37, 24.54], [-1.56, 7.9, 24.43], [-3.04, 9.92, 25.59], [-6.26, 6.62, 6.57], [0.0, 3.31, 7.94], [-4.7, 6.63, 7.71], [1.57, 2.09, 7.73], [1.57, 4.54, 7.74], [-0.0, 0.01, 9.14], [0.0, 3.31, 9.9], [-6.26, 6.62, 11.14], [1.57, 3.31, 11.22], [1.57, 5.31, 11.18], [-4.7, 7.93, 11.19], [0.0, 3.31, 12.48], [0.0, 0.0, 13.18], [0.0, 3.31, 14.49], [-4.7, 6.62, 14.49], [1.57, 2.01, 14.49], [1.57, 4.62, 14.49], [0.0, 0.0, 15.8], [0.0, 3.31, 16.5], [0.0, 0.0, 17.8], [1.57, 3.31, 17.8], [1.57, 5.32, 17.8], [-4.7, 7.93, 17.8], [0.0, 3.31, 19.11], [0.0, 0.0, 19.81], [-0.0, 3.3, 21.12], [-4.74, 6.63, 21.17], [1.58, 2.02, 21.12], [1.56, 4.62, 21.11], [0.0, 0.02, 22.44], [-0.01, 3.36, 23.13], [0.01, 0.04, 25.24], [1.58, 3.33, 24.41], [1.6, 5.39, 24.56], [-4.7, 7.94, 24.61], [0.04, 3.53, 25.65], [0.0, 6.62, 6.57], [0.0, 9.94, 7.94], [1.57, 6.63, 7.71], [1.57, 8.71, 7.73], [1.57, 11.16, 7.74], [-0.0, 6.63, 9.14], [0.0, 9.93, 9.9], [0.0, 6.62, 11.14], [1.57, 9.93, 11.22], [-4.7, 5.31, 11.18], [1.57, 7.93, 11.19], [0.0, 9.93, 12.48], [0.0, 6.62, 13.18], [0.0, 9.93, 14.49], [1.57, 6.62, 14.49], [1.57, 8.63, 14.49], [1.57, 11.24, 14.49], [0.0, 6.62, 15.8], [0.0, 9.93, 16.5], [0.0, 6.62, 17.8], [1.57, 9.93, 17.8], [-4.7, 5.32, 17.8], [1.57, 7.93, 17.8], [0.0, 9.93, 19.11], [0.0, 6.62, 19.81], [0.0, 9.95, 21.09], [1.58, 6.62, 21.08], [1.56, 8.63, 21.13], [1.57, 11.24, 21.11], [0.0, 6.59, 22.4], [0.02, 9.94, 23.1], [0.01, 6.63, 24.37], [1.55, 9.98, 24.38], [-4.73, 5.39, 24.58], [1.57, 7.89, 24.49], [0.0, 9.75, 25.69], [3.13, 6.62, 6.57], [-3.13, 3.31, 7.94], [4.7, 6.63, 7.71], [-1.56, 2.09, 7.73], [-1.56, 4.54, 7.74], [3.13, 6.63, 9.14], [3.13, 9.93, 9.9], [3.13, 6.62, 11.14], [-1.56, 3.31, 11.22], [-1.56, 5.31, 11.18], [4.7, 7.93, 11.19], [-3.13, 3.31, 12.48], [3.13, 6.62, 13.18], [-3.13, 3.31, 14.49], [4.7, 6.62, 14.49], [-1.57, 2.01, 14.49], [-1.57, 4.62, 14.49], [3.13, 6.62, 15.8], [-3.13, 3.31, 16.5], [3.13, 6.62, 17.8], [-1.57, 3.31, 17.8], [-1.57, 5.32, 17.8], [4.7, 7.93, 17.8], [-3.13, 3.31, 19.11], [3.13, 6.62, 19.81], [-3.13, 3.32, 21.1], [4.74, 6.63, 21.18], [-1.57, 2.02, 21.11], [-1.56, 4.62, 21.1], [3.13, 6.63, 22.43], [-3.11, 3.35, 23.09], [3.19, 6.65, 24.42], [-1.58, 3.34, 24.46], [-1.59, 5.41, 24.61], [4.71, 7.94, 24.62], [3.04, 9.98, 25.6], [1.99, 7.51, 38.26], [-0.41, 6.49, 38.21], [1.38, 5.32, 38.1], [-2.7, 7.61, 38.0], [-2.17, 9.8, 37.71], [-0.34, 8.63, 37.25], [2.2, 8.75, 36.24], [0.96, 6.57, 36.16], [-1.46, 6.55, 35.88], [-2.67, 8.76, 35.75], [-0.04, 8.69, 34.85], [1.85, 5.52, 34.52], [2.23, 7.72, 33.97], [-1.74, 9.76, 34.0], [0.07, 6.54, 33.66], [-2.33, 7.52, 33.6], [1.84, 5.32, 32.27], [-0.54, 8.73, 32.27], [1.27, 7.56, 31.87], [-2.7, 9.92, 31.93], [-2.3, 7.72, 31.36], [-0.42, 6.49, 31.01], [2.19, 6.57, 30.12], [0.96, 8.75, 29.97], [-1.45, 8.77, 29.65], [-2.68, 6.55, 29.64], [-0.09, 6.46, 28.59], [1.74, 7.64, 28.14], [2.28, 5.49, 27.88], [-1.82, 7.56, 27.77], [-0.01, 8.74, 27.49], [-2.47, 9.77, 27.56], [1.99, 3.09, 38.26], [-0.41, 2.08, 38.21], [-4.89, 7.53, 38.1], [-2.7, 3.2, 38.0], [-2.17, 5.38, 37.71], [-0.34, 4.21, 37.25], [2.2, 4.33, 36.24], [0.96, 2.16, 36.16], [-1.46, 2.13, 35.88], [-2.67, 4.35, 35.75], [-0.04, 4.28, 34.85], [-4.41, 7.72, 34.52], [2.23, 3.3, 33.97], [-1.74, 5.35, 34.0], [0.07, 2.13, 33.66], [-2.33, 3.11, 33.6], [-4.42, 7.51, 32.28], [-0.54, 4.33, 32.28], [1.27, 3.14, 31.89], [-2.7, 5.51, 31.93], [-2.31, 3.3, 31.39], [-0.42, 2.06, 31.05], [-4.07, 8.74, 30.15], [0.97, 4.37, 30.02], [-1.43, 4.4, 29.75], [3.57, 8.74, 29.68], [-0.06, 1.97, 28.66], [1.75, 3.21, 28.28], [-4.01, 7.61, 27.86], [-1.77, 3.14, 27.96], [0.01, 4.28, 27.6], [-2.41, 5.36, 27.61], [-4.27, 5.3, 38.26], [-0.41, 10.91, 38.21], [1.38, 9.74, 38.1], [3.56, 5.4, 38.0], [4.09, 7.59, 37.71], [5.92, 6.42, 37.25], [-4.06, 6.54, 36.24], [0.96, 10.99, 36.16], [-1.46, 10.96, 35.88], [3.6, 6.56, 35.75], [-0.04, 13.11, 34.85], [1.85, 9.93, 34.52], [-4.03, 5.51, 33.97], [4.52, 7.55, 34.0], [0.07, 10.96, 33.66], [3.93, 5.31, 33.6], [1.84, 9.72, 32.27], [5.72, 6.52, 32.28], [-4.99, 5.33, 31.87], [3.57, 7.69, 31.94], [3.95, 5.49, 31.37], [-0.43, 10.88, 31.05], [-4.06, 4.34, 30.12], [-5.28, 6.55, 30.0], [4.82, 6.58, 29.75], [3.59, 4.32, 29.63], [-0.1, 10.83, 28.67], [-4.53, 5.39, 28.17], [2.31, 9.85, 27.86], [4.46, 5.36, 27.81], [-0.03, 13.12, 27.64], [3.87, 7.55, 27.61]], "largest_force_eV_per_A": 0.028}, "run_times": ["structure search with the learned potential PET-MAD and D3 (240 atoms): 770 s on 16 vCPUs (AMD EPYC).", "r²SCAN+rVV10 potentials and edges of a bulk crystal in our DFT code (6 atoms): 5 s on 16 vCPUs (AMD EPYC).", "HSE06 band edges of a bulk crystal in our DFT code (6 atoms): 7 s on 16 vCPUs (AMD EPYC).", "r²SCAN+rVV10 relaxation of a slab in our DFT code, 3 runs (96 to 240 atoms): 82 to 2,511 s each on 16 vCPUs (AMD EPYC, Intel Xeon).", "r²SCAN+rVV10 single point of a slab in our DFT code (240 atoms): 483 s on 60 vCPUs (Intel Xeon).", "r²SCAN+rVV10 single point of a slab in our DFT code, 2 runs (96 to 144 atoms): 144 to 175 s each on 16 vCPUs (AMD EPYC)."]}